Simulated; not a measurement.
{"series": "On AgCl(100), one Ag atom takes one CO after another", "what_changes": "their number", "about": "These values are gathered from the members' own records, and the series may have further members that aren't given here. A pair of members is compared in the methods that have both. The methods disagree on it if two put it in opposite orders, each by more than any stated margin, and it's otherwise too close to tell if one is within that margin. Signs are counted likewise. A percentage is null where the mean size is within the margin. Agreement between methods doesn't show that they're right.", "quantities": [{"quantity": "the energy to take up the last ligand, in eV", "methods_and_checks": ["A model of a step in thermal atomic layer etching. Materials and reagents are varied systematically, so this pair needn't be a known or workable etch. Each value is the energy of its equation's right side less the left, so a large positive one is a very unfavourable step. What isn't in square brackets is a gas. Each gas is the one written molecule, though some would condense or form dimers, as those of Al and Ga do strongly. Plane-wave PAW DFT, with no zero-point terms. Learned potentials proposed the structures, r²SCAN+rVV10 converged them, and any other method is a single point on those. RPBE has no dispersion term, so can put a state that dispersion binds, as it does a large adsorbed molecule, far too high. This sort of step hasn't been checked against measurements on surfaces. With two or more ligands on the atom, one search alone can miss a far lower form. "], "members": [{"member": "1", "note": "[surface] + CO → [Ag with 1 CO]. As it relaxed in r²SCAN+rVV10, the slab sheared. Every Ag now has another at about 3.1 Å, against 3.9 in the crystal, so this may not be the real face. Its own record lists a doubt.", "r²SCAN+rVV10": -0.45, "HSE06-D3(BJ)": -0.42, "rev-vdW-DF2": -0.38, "RPBE": -0.07, "ωB97M-V": -0.3}, {"member": "2", "note": "[Ag with 1 CO] + CO → [Ag with 2 CO]. With 2 CO, the Ag atom has moved 2.3 Å from its site, and is already partly removed. By a learned potential, the surface with 2 CO on its Ag atom is metastable by about 0.4 eV. As it relaxed in r²SCAN+rVV10, the slab sheared. Every Ag now has another at about 3.1 Å, against 3.9 in the crystal, so this may not be the real face. Its own record lists a doubt.", "r²SCAN+rVV10": -0.14, "HSE06-D3(BJ)": 0.05, "rev-vdW-DF2": -0.16, "RPBE": -0.03, "ωB97M-V": 0.11}], "agreement": {"margin": 0.03, "all methods but RPBE": {"on_each_member's_sign": {"agree": 1, "disagree": 1}, "on_each_pair's_order": {"agree": 1, "disagree": 0}}, "all methods": {"on_each_member's_sign": {"agree": 1, "disagree": 1}, "on_each_pair's_order": {"agree": 1, "disagree": 0}}, "HSE06-D3(BJ) against r²SCAN+rVV10": {"on_each_member's_sign": {"agree": 1, "disagree": 1}, "on_each_pair's_order": {"agree": 1, "disagree": 0}, "mean_difference": 0.11, "mean_absolute_difference_as_percent_of_the_mean_size": 37.3, "mean_absolute_difference_in_changes_between_members_as_percent_of_their_mean_size": 51.6}, "rev-vdW-DF2 against r²SCAN+rVV10": {"on_each_member's_sign": {"agree": 2, "disagree": 0}, "on_each_pair's_order": {"agree": 1, "disagree": 0}, "mean_difference": 0.025, "mean_absolute_difference_as_percent_of_the_mean_size": 15.3, "mean_absolute_difference_in_changes_between_members_as_percent_of_their_mean_size": 29.0}, "ωB97M-V against r²SCAN+rVV10": {"on_each_member's_sign": {"agree": 1, "disagree": 1}, "on_each_pair's_order": {"agree": 1, "disagree": 0}, "mean_difference": 0.2, "mean_absolute_difference_as_percent_of_the_mean_size": 67.8, "mean_absolute_difference_in_changes_between_members_as_percent_of_their_mean_size": 32.3}, "RPBE against r²SCAN+rVV10": {"on_each_member's_sign": {"agree": 1, "disagree": 0, "too_close_to_tell": 1}, "on_each_pair's_order": {"agree": 1, "disagree": 0}, "mean_difference": 0.245, "mean_absolute_difference_as_percent_of_the_mean_size": 83.1, "mean_absolute_difference_in_changes_between_members_as_percent_of_their_mean_size": 87.1}}}]}